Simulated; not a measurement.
{"series": "On chlorides, heavier halides and chlorinated surfaces, a metal atom takes 2 PMe₃", "what_changes": "the surface", "about": "These values are gathered from the members' own records, and the series may have further members that aren't given here. A pair of members is compared in the methods that have both. The methods disagree on it if two put it in opposite orders, each by more than any stated margin, and it's otherwise too close to tell if one is within that margin. Signs are counted likewise. A percentage is null where the mean size is within the margin. Agreement between methods doesn't show that they're right.", "quantities": [{"quantity": "the energy to take up the last ligand, in eV"}, {"quantity": "the energy for the atom to leave with its ligands, in eV"}, {"quantity": "the energy of the whole removal from this site, in eV"}, {"quantity": "the energy of the whole removal from the bulk crystal, in eV", "methods_and_checks": ["A model of a step in thermal atomic layer etching. Materials and reagents are varied systematically, so this pair needn't be a known or workable etch. Each value is the energy of its equation's right side less the left, so a large positive one is a very unfavourable step. What isn't in square brackets is a gas. Each gas is the one written molecule, though some would condense or form dimers, as those of Al and Ga do strongly. Plane-wave PAW DFT, with no zero-point terms. Learned potentials proposed the structures, r²SCAN+rVV10 converged them, and any other method is a single point on those. RPBE has no dispersion term, so can put a state that dispersion binds, as it does a large adsorbed molecule, far too high. This sort of step hasn't been checked against measurements on surfaces. With two or more ligands on the atom, one search alone can miss a far lower form. "], "members": [{"member": "AgCl(100)", "note": "[Ag's share of the crystal] + 2 PMe₃ → AgCl(PMe₃)₂. It doesn't depend on the face. Its own record lists a doubt.", "r²SCAN+rVV10": -0.35, "HSE06-D3(BJ)": -0.23, "rev-vdW-DF2": -0.48, "RPBE": -0.8, "ωB97M-V": -0.1}, {"member": "CuBr(110)", "note": "[Cu's share of the crystal] + 2 PMe₃ → CuBr(PMe₃)₂. It doesn't depend on the face. Its own record lists a doubt.", "r²SCAN+rVV10": -1.0, "HSE06-D3(BJ)": -0.59, "rev-vdW-DF2": -0.93, "RPBE": -1.18, "ωB97M-V": -0.65}, {"member": "CuCl(110)", "note": "[Cu's share of the crystal] + 2 PMe₃ → CuCl(PMe₃)₂. It doesn't depend on the face. Its own record lists a doubt.", "r²SCAN+rVV10": -0.94, "HSE06-D3(BJ)": -0.61, "rev-vdW-DF2": -0.91, "RPBE": -1.18, "ωB97M-V": -0.64}, {"member": "CuCl₂(001)", "note": "[Cu's share of the crystal] + 2 PMe₃ → CuCl₂(PMe₃)₂. It doesn't depend on the face. Its own record lists a doubt.", "r²SCAN+rVV10": -1.07, "HSE06-D3(BJ)": -0.88, "rev-vdW-DF2": -1.11, "RPBE": -1.36}, {"member": "CuI(110)", "note": "[Cu's share of the crystal] + 2 PMe₃ → CuI(PMe₃)₂. It doesn't depend on the face. Its own record lists a doubt.", "r²SCAN+rVV10": -0.88, "HSE06-D3(BJ)": -0.41, "rev-vdW-DF2": -0.79, "RPBE": -1.05, "ωB97M-V": -0.54}, {"member": "FeCl₂(10-14)", "note": "[Fe's share of the crystal] + 2 PMe₃ → FeCl₂(PMe₃)₂. It doesn't depend on the face. Its own record lists a doubt.", "r²SCAN+rVV10": -0.64, "HSE06-D3(BJ)": -0.37, "rev-vdW-DF2": -0.73, "RPBE": -1.17}, {"member": "LaCl₃(10-10)", "note": "[La's share of the crystal] + 2 PMe₃ → LaCl₃(PMe₃)₂. It doesn't depend on the face.", "r²SCAN+rVV10": 1.25, "HSE06-D3(BJ)": 1.28, "rev-vdW-DF2": 1.12, "RPBE": 0.1, "ωB97M-V": 1.57}, {"member": "MgCl₂(10-14)", "note": "[Mg's share of the crystal] + 2 PMe₃ → MgCl₂(PMe₃)₂. It doesn't depend on the face.", "r²SCAN+rVV10": 0.53, "HSE06-D3(BJ)": 0.53, "rev-vdW-DF2": 0.48, "RPBE": 0.04, "ωB97M-V": 0.69}, {"member": "MnCl₂(10-14)", "note": "[Mn's share of the crystal] + 2 PMe₃ → MnCl₂(PMe₃)₂. It doesn't depend on the face.", "r²SCAN+rVV10": 0.03, "HSE06-D3(BJ)": 0.17, "rev-vdW-DF2": -0.16, "RPBE": -0.58, "ωB97M-V": 0.34}, {"member": "NiCl₂(10-14)", "note": "[Ni's share of the crystal] + 2 PMe₃ → NiCl₂(PMe₃)₂. In r²SCAN+rVV10 another spin of NiCl₂(PMe₃)₂ lies within 0.3 eV, which the other methods didn't calculate and may prefer. The Ni ion's spin changes, on which methods differ much. It doesn't depend on the face.", "r²SCAN+rVV10": -0.77, "HSE06-D3(BJ)": -0.46, "rev-vdW-DF2": -1.44, "RPBE": -1.53, "ωB97M-V": -0.29}, {"member": "NiCl₂(10-14) with one added NiCl₂ unit", "note": "[Ni's share of the crystal] + 2 PMe₃ → NiCl₂(PMe₃)₂. In r²SCAN+rVV10 another spin of NiCl₂(PMe₃)₂ lies within 0.3 eV, which the other methods didn't calculate and may prefer. The Ni ion's spin changes, on which methods differ much. It doesn't depend on the face.", "r²SCAN+rVV10": -0.77, "HSE06-D3(BJ)": -0.46, "rev-vdW-DF2": -1.44, "RPBE": -1.53, "ωB97M-V": -0.29}, {"member": "α-PdCl₂(110)", "note": "[Pd's share of the crystal] + 2 PMe₃ → PdCl₂(PMe₃)₂. It doesn't depend on the face.", "r²SCAN+rVV10": -2.23, "HSE06-D3(BJ)": -2.1, "rev-vdW-DF2": -2.14, "RPBE": -2.39}, {"member": "δ-ZnCl₂(100)", "note": "[Zn's share of the crystal] + 2 PMe₃ → ZnCl₂(PMe₃)₂. It doesn't depend on the face.", "r²SCAN+rVV10": -0.65, "HSE06-D3(BJ)": -0.57, "rev-vdW-DF2": -0.59, "RPBE": -0.8, "ωB97M-V": -0.44}], "agreement": {"margin": 0.03, "all methods but RPBE": {"on_each_member's_sign": {"agree": 12, "disagree": 1}, "on_each_pair's_order": {"agree": 63, "disagree": 12, "too_close_to_tell": 3}}, "all methods": {"on_each_member's_sign": {"agree": 12, "disagree": 1}, "on_each_pair's_order": {"agree": 59, "disagree": 13, "too_close_to_tell": 6}}, "HSE06-D3(BJ) against r²SCAN+rVV10": {"on_each_member's_sign": {"agree": 12, "disagree": 0, "too_close_to_tell": 1}, "on_each_pair's_order": {"agree": 69, "disagree": 5, "too_close_to_tell": 4}, "mean_difference": 0.215, "mean_absolute_difference_as_percent_of_the_mean_size": 25.1, "mean_absolute_difference_in_changes_between_members_as_percent_of_their_mean_size": 19.2}, "rev-vdW-DF2 against r²SCAN+rVV10": {"on_each_member's_sign": {"agree": 12, "disagree": 0, "too_close_to_tell": 1}, "on_each_pair's_order": {"agree": 67, "disagree": 8, "too_close_to_tell": 3}, "mean_difference": -0.125, "mean_absolute_difference_as_percent_of_the_mean_size": 20.8, "mean_absolute_difference_in_changes_between_members_as_percent_of_their_mean_size": 29.2}, "ωB97M-V against r²SCAN+rVV10": {"on_each_member's_sign": {"agree": 9, "disagree": 0, "too_close_to_tell": 1}, "on_each_pair's_order": {"agree": 41, "disagree": 2, "too_close_to_tell": 2}, "mean_difference": 0.32, "mean_absolute_difference_as_percent_of_the_mean_size": 44.6, "mean_absolute_difference_in_changes_between_members_as_percent_of_their_mean_size": 14.8}, "RPBE against r²SCAN+rVV10": {"on_each_member's_sign": {"agree": 12, "disagree": 0, "too_close_to_tell": 1}, "on_each_pair's_order": {"agree": 63, "disagree": 9, "too_close_to_tell": 6}, "mean_difference": -0.457, "mean_absolute_difference_as_percent_of_the_mean_size": 53.5, "mean_absolute_difference_in_changes_between_members_as_percent_of_their_mean_size": 38.0}}}]}